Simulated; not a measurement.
{"material": "amorphous Al₅₀Si₂₅Y₂₅ oxide", "family": "silicate, aluminate and oxynitride glasses", "design": {"Al": 50, "Mg": 0, "Sr": 0, "La": 0, "Y": 25, "Sc": 0, "Ta": 0, "Ti": 0, "nitrogen": 0}, "nominal_atomic_percent": {"Al": 19.05, "Si": 9.52, "Y": 9.52, "O": 61.91}, "method": "One small cell of this glass, which a learned potential quenched from the melt. r²SCAN in the DFT code relaxed the atoms without spin, in a cell whose volume the potential had set, and HSE06 was run on the result. A gap lies between a cell's highest filled and lowest empty levels at Γ, so tail and defect states count. The formation energy is from the elements' crystals and O₂ and N₂ molecules, with no correction. The quench is many orders of magnitude faster than any real melt's, and the glass has no hydrogen or pores, so a deposited film may be denser or lighter. This composition may crystallise or unmix when it is really melted.", "check_against_measurements": "None of these values has been checked against measurements.", "atoms_in_the_cell": {"Al": 15, "O": 49, "Si": 8, "Y": 7}, "shows_crystalline_order": false, "formation_energy_ev_per_atom": -3.208, "r2scan_gap_ev": 4.549, "hse06_gap_ev": 5.634, "relaxation": {"converged": true, "steps": 7, "energy_change_ev": -0.086, "largest_force_left_ev_per_angstrom": 0.045}, "structure_from_the_learned_potential": {"cubic_cell_side_angstrom": 10.042, "positions_angstrom": {"Al": [[3.328, 0.306, 3.437], [5.865, 2.548, 6.99], [0.824, 1.229, 5.089], [6.524, 9.4, 3.277], [3.469, 1.143, 6.816], [1.662, 3.096, 7.596], [1.992, 8.393, 6.272], [0.796, 4.322, 5.045], [5.155, 6.845, 9.141], [8.28, 2.295, 5.109], [9.513, 9.19, 4.183], [4.014, 3.929, 8.889], [3.852, 7.879, 4.292], [1.557, 8.238, 1.848], [5.084, 9.128, 6.912]], "O": [[4.023, 1.503, 4.707], [2.184, 3.903, 9.165], [9.244, 5.572, 8.608], [3.69, 1.006, 1.845], [9.693, 5.51, 4.595], [6.713, 0.209, 1.751], [0.976, 6.844, 0.911], [5.048, 3.224, 2.955], [8.114, 7.251, 6.778], [9.149, 0.874, 4.253], [4.194, 3.583, 0.63], [3.604, 2.966, 7.307], [5.316, 0.857, 7.004], [7.823, 8.629, 4.526], [5.894, 5.347, 1.592], [4.847, 9.268, 3.73], [3.452, 9.4, 6.172], [2.586, 8.616, 3.226], [1.749, 1.526, 6.586], [1.611, 4.625, 6.601], [8.009, 3.512, 3.806], [8.464, 7.984, 9.347], [10.016, 2.818, 5.353], [6.706, 7.731, 2.44], [0.448, 2.173, 1.108], [0.085, 2.744, 8.424], [8.419, 1.586, 9.821], [5.162, 8.493, 8.521], [3.916, 5.74, 8.575], [7.181, 5.975, 4.595], [0.605, 0.249, 9.219], [1.736, 8.204, 8.036], [4.768, 7.457, 0.788], [2.209, 4.149, 3.969], [8.536, 5.468, 2.232], [0.7, 9.271, 5.436], [5.457, 3.461, 5.478], [4.492, 6.497, 3.427], [3.216, 0.435, 8.621], [6.677, 1.378, 4.207], [6.898, 3.161, 0.955], [7.621, 2.548, 6.741], [2.85, 7.03, 5.518], [5.701, 7.851, 5.819], [9.972, 8.697, 2.559], [2.454, 8.98, 0.486], [1.773, 1.2, 3.618], [5.753, 3.454, 8.47], [6.717, 6.085, 8.783]], "Si": [[5.432, 6.771, 2.131], [1.989, 9.499, 9.058], [10.018, 1.672, 9.65], [5.545, 3.793, 1.491], [8.141, 6.779, 8.35], [8.357, 5.118, 3.776], [7.214, 7.357, 5.444], [5.345, 2.334, 4.288]], "Y": [[8.77, 7.317, 1.3], [4.735, 9.774, 0.443], [8.19, 1.799, 2.008], [2.384, 2.77, 2.1], [1.476, 5.957, 9.0], [3.601, 4.92, 5.469], [7.905, 3.598, 8.841]]}}, "structure_relaxed_by_dft": {"cubic_cell_side_angstrom": 10.042, "positions_angstrom": {"Al": [[3.327, 0.301, 3.46], [5.884, 2.553, 7.001], [0.813, 1.263, 5.099], [6.51, 9.339, 3.294], [3.467, 1.17, 6.807], [1.647, 3.103, 7.629], [2.008, 8.408, 6.267], [0.788, 4.341, 5.084], [5.163, 6.855, 9.093], [8.269, 2.31, 5.111], [9.522, 9.212, 4.181], [4.008, 3.932, 8.901], [3.796, 7.822, 4.204], [1.537, 8.26, 1.819], [5.082, 9.139, 6.888]], "O": [[4.019, 1.511, 4.699], [2.181, 3.928, 9.188], [9.242, 5.526, 8.579], [3.716, 0.999, 1.874], [9.718, 5.521, 4.546], [6.74, 0.158, 1.788], [0.961, 6.863, 0.9], [5.042, 3.24, 2.968], [8.177, 7.218, 6.758], [9.158, 0.895, 4.254], [4.177, 3.542, 0.635], [3.578, 3.0, 7.304], [5.31, 0.873, 7.002], [7.84, 8.625, 4.516], [5.863, 5.339, 1.51], [4.83, 9.225, 3.749], [3.446, 9.435, 6.18], [2.558, 8.626, 3.204], [1.742, 1.546, 6.593], [1.578, 4.652, 6.656], [8.023, 3.522, 3.795], [8.518, 7.958, 9.319], [10.0, 2.837, 5.374], [6.691, 7.693, 2.449], [0.484, 2.136, 1.11], [0.085, 2.728, 8.455], [8.421, 1.576, 9.859], [5.148, 8.511, 8.5], [3.931, 5.731, 8.536], [7.206, 5.98, 4.584], [0.588, 0.228, 9.215], [1.765, 8.214, 8.03], [4.794, 7.48, 0.751], [2.237, 4.116, 4.069], [8.531, 5.478, 2.199], [0.708, 9.272, 5.429], [5.443, 3.457, 5.498], [4.449, 6.462, 3.351], [3.201, 0.484, 8.626], [6.671, 1.403, 4.227], [6.874, 3.127, 0.968], [7.631, 2.571, 6.758], [2.853, 7.034, 5.503], [5.758, 7.85, 5.856], [9.962, 8.74, 2.544], [2.47, 9.003, 0.475], [1.767, 1.193, 3.629], [5.746, 3.443, 8.486], [6.731, 6.102, 8.753]], "Si": [[5.424, 6.755, 2.09], [1.993, 9.515, 9.05], [10.015, 1.651, 9.667], [5.525, 3.773, 1.498], [8.171, 6.761, 8.337], [8.373, 5.123, 3.741], [7.249, 7.348, 5.449], [5.339, 2.349, 4.298]], "Y": [[8.748, 7.353, 1.301], [4.738, 9.802, 0.414], [8.178, 1.786, 2.031], [2.388, 2.752, 2.129], [1.447, 5.965, 8.987], [3.586, 4.867, 5.591], [7.917, 3.583, 8.863]]}}, "run_times": ["a learned potential's quench at 7 K/ps in LAMMPS, 4 melts to a run, 4 runs (399 atoms): 3,220 to 3,282 s each on 4 vCPUs (AMD EPYC).", "a learned potential's quench of 6 small cells in LAMMPS (79 atoms): 256 s on 4 vCPUs (AMD EPYC).", "r²SCAN relaxation, 6 runs (76 to 81 atoms): 17 to 23 s each on 16 vCPUs (AMD EPYC).", "r²SCAN single point, 6 runs (76 to 81 atoms): 6 to 8 s each on 16 vCPUs (AMD EPYC).", "HSE06 single point, 6 runs (76 to 81 atoms): 11 to 29 s each on 16 vCPUs (AMD EPYC)."]}